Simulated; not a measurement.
{"formula": "BaNi5Sn2", "space_group": "Immm", "property": "plasma frequency and Fermi velocity", "method": {"name": "r²SCAN", "program": "The DFT code and BoltzTraP2 26.3.1", "known_error": "In our tests on 28 metals, its plasma frequencies missed the measured ones by 13% in the median and were mostly too high, most of all in the magnets Fe and FeSn, at 1.7 and 2.6 times the measured."}, "notes": ["BoltzTraP2 interpolated the bands from 645 irreducible k-points. The sums over the Fermi surface are at 300 K, without spin–orbit coupling. The plasma frequency is Drude's, unscreened. All electrons are taken to have one mean free path λ, which isn't calculated. Correlations that make electrons heavier are left out.", "These are the figures of the magnetic order that is given, and can change much with that order."], "caution": "The crystal's structure or ground state is in some doubt; see the notes after the results.", "structure": {"cell": {"a": 4.028, "b": 6.584, "c": 10.518}, "sites": [["Ba", "2a", 0, 0, 0], ["Ni", "2d", 0.5, 0, 0.5], ["Ni", "8l", 0, 0.1772, 0.3823], ["Sn", "4j", 0.5, 0, 0.2629]], "relaxed_in": "r²SCAN", "starting_structure": "a guess, made by putting other elements into a known structure and scaling its cell"}, "values": {"plasma_frequency_eV": 3.2, "rms_fermi_velocity_1e5_m_per_s": 2.71, "resistivity_times_mean_free_path_1e-16_ohm_m2": 14.9, "lowest_plasma_frequency_eV": 2.93, "highest_plasma_frequency_eV": 3.41, "resistivity_times_mean_free_path_along_best_axis_1e-16_ohm_m2": 12.7, "resistivity_times_mean_free_path_along_worst_axis_1e-16_ohm_m2": 17.4, "spin_polarisation_of_current_percent": 1}, "ground_state": {"method": "r²SCAN", "program": "dft", "energy_above_hull_meV_per_atom": 260, "magnetic_order": "ferromagnetic", "kind_of_order_is_decided_in_this_method": false}, "notes_on_the_results": {"notes": ["The plasma frequency is 3.41 eV along a, 3.24 along b and 2.93 along c, with a root mean square of 3.20.", "The resistivity times λ is 12.7 × 10⁻¹⁶ Ω m² along a, 15.5 along b and 17.4 along c, with a harmonic mean of 14.9.", "The mean plasma frequency is 2.27 eV for the majority spin and 2.25 eV for the minority spin, which add in squares. In these sums the two spins have 0.46 and 0.46 states per eV and atom, with root-mean-square velocities of 2.72 and 2.70 × 10⁵ m/s. With one relaxation time, the current's spin polarisation is 1%, in favour of the majority spin.", "The remaining notes are on the crystal's structure and ground state.", "The crystal's relaxation moved far from the starting structure.", "The magnetic order is undecided, since the lowest states are too close to rank with confidence. DFT often gives a metal weak moments that the real one lacks, so this one's may not be real."]}, "run_times": {"this_property": ["r²SCAN single point with band energies, 6 runs (8 atoms, 640 k-points, spin-polarised): from 23 s (bands at 98 k-points) to 38 s (bands at 322 k-points) on 16 vCPUs, summing to 3.0 min.", "BoltzTraP2, band interpolation and Boltzmann transport, 3 runs (8 atoms, 15 bands): from 6 s (98 irreducible k-points) to 9 s (645 irreducible k-points) on 4 vCPUs (AMD EPYC), summing to 22 s.", "Together these used 49 vCPU-minutes."]}}